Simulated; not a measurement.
{"material": "amorphous Al₄₇Si₂₉Ta₁₉Ti₅ oxide", "family": "silicate, aluminate and oxynitride glasses", "design": {"Al": 47, "Mg": 0, "Sr": 0, "La": 0, "Y": 0, "Sc": 0, "Ta": 19, "Ti": 5, "nitrogen": 0}, "nominal_atomic_percent": {"Al": 16.43, "Si": 10.14, "Ta": 6.64, "Ti": 1.75, "O": 65.03}, "method": "One small cell of this glass, which a learned potential quenched from the melt. r²SCAN in the DFT code relaxed the atoms without spin, in a cell whose volume the potential had set, and HSE06 was run on the result. A gap lies between a cell's highest filled and lowest empty levels at Γ, so tail and defect states count. The formation energy is from the elements' crystals and O₂ and N₂ molecules, with no correction. The quench is many orders of magnitude faster than any real melt's, and the glass has no hydrogen or pores, so a deposited film may be denser or lighter. This composition may crystallise or unmix when it is really melted.", "check_against_measurements": "None of these values has been checked against measurements.", "atoms_in_the_cell": {"Al": 13, "O": 52, "Si": 8, "Ta": 5, "Ti": 2}, "shows_crystalline_order": false, "formation_energy_ev_per_atom": -3.006, "r2scan_gap_ev": 2.762, "hse06_gap_ev": 4.124, "relaxation": {"converged": true, "steps": 11, "energy_change_ev": -0.274, "largest_force_left_ev_per_angstrom": 0.044}, "structure_from_the_learned_potential": {"cubic_cell_side_angstrom": 10.353, "positions_angstrom": {"Al": [[4.945, 1.402, 4.225], [3.4, 8.686, 1.253], [1.002, 4.712, 4.456], [9.814, 6.651, 3.511], [7.906, 1.951, 5.522], [2.236, 0.26, 2.848], [2.099, 5.869, 1.889], [4.119, 3.573, 8.916], [8.043, 1.322, 2.987], [6.784, 9.54, 0.896], [6.001, 7.124, 0.093], [0.493, 2.108, 4.34], [2.552, 8.691, 7.469]], "O": [[9.749, 5.533, 4.928], [4.464, 2.704, 5.179], [8.652, 4.103, 10.347], [0.681, 2.289, 0.51], [9.521, 8.34, 3.669], [4.919, 7.208, 4.306], [5.04, 5.118, 5.974], [5.843, 3.359, 9.143], [8.047, 0.822, 6.831], [4.753, 10.177, 4.896], [0.759, 3.277, 5.782], [5.11, 8.585, 0.739], [8.034, 3.642, 5.852], [8.08, 1.65, 9.395], [3.194, 3.531, 7.246], [8.669, 8.429, 7.738], [5.698, 4.865, 3.399], [0.978, 4.73, 8.05], [0.962, 5.114, 0.666], [2.771, 0.066, 0.879], [10.274, 0.05, 9.238], [6.71, 6.895, 8.884], [9.194, 1.526, 4.34], [7.284, 6.11, 5.031], [6.054, 0.846, 0.916], [1.156, 6.148, 3.321], [8.575, 5.817, 7.291], [3.413, 2.231, 9.86], [1.228, 2.113, 8.145], [6.729, 1.55, 4.155], [7.414, 7.763, 1.029], [8.167, 10.088, 2.16], [2.531, 7.206, 0.803], [4.159, 8.239, 6.862], [3.922, 1.321, 2.747], [7.278, 9.616, 9.583], [1.734, 7.454, 8.389], [9.224, 6.678, 9.663], [9.918, 8.352, 1.117], [3.386, 5.105, 9.34], [3.393, 4.757, 2.115], [9.098, 6.004, 2.025], [5.569, 5.687, 0.873], [0.493, 0.049, 2.387], [5.423, 3.185, 1.397], [1.869, 1.144, 4.287], [8.341, 2.563, 1.819], [2.56, 10.089, 8.527], [0.434, 3.516, 3.165], [2.642, 4.775, 5.036], [3.068, 8.991, 3.002], [2.035, 8.78, 5.745]], "Si": [[8.381, 5.197, 5.833], [4.98, 4.686, 1.953], [3.852, 4.029, 5.742], [5.727, 5.86, 4.68], [1.466, 3.408, 7.259], [9.676, 9.325, 2.408], [8.909, 7.103, 0.849], [8.227, 6.982, 8.356]], "Ta": [[1.731, 5.9, 9.374], [7.228, 2.895, 0.043], [8.533, 10.264, 8.413], [1.574, 0.916, 9.589], [3.802, 8.621, 5.03]], "Ti": [[10.045, 3.566, 1.256], [4.389, 1.559, 1.0]]}}, "structure_relaxed_by_dft": {"cubic_cell_side_angstrom": 10.353, "positions_angstrom": {"Al": [[4.938, 1.399, 4.238], [3.377, 8.685, 1.249], [0.988, 4.722, 4.458], [9.768, 6.656, 3.54], [7.934, 1.934, 5.538], [2.18, 0.194, 2.797], [2.065, 5.892, 1.902], [4.138, 3.513, 8.907], [8.047, 1.349, 2.992], [6.781, 9.583, 0.864], [5.971, 7.169, 0.082], [0.537, 2.09, 4.293], [2.573, 8.649, 7.433]], "O": [[9.731, 5.518, 4.956], [4.37, 2.779, 5.024], [8.687, 4.092, 10.313], [0.616, 2.293, 0.52], [9.443, 8.337, 3.699], [4.916, 7.208, 4.321], [5.042, 5.11, 5.977], [5.849, 3.297, 9.152], [8.09, 0.774, 6.824], [4.733, 10.225, 5.0], [0.784, 3.225, 5.777], [5.09, 8.663, 0.695], [8.024, 3.626, 5.875], [8.183, 1.659, 9.322], [3.231, 3.48, 7.232], [8.701, 8.396, 7.754], [5.736, 4.907, 3.401], [1.047, 4.696, 8.05], [0.981, 5.099, 0.672], [2.637, 0.024, 0.882], [10.313, 0.001, 9.254], [6.681, 6.916, 8.876], [9.214, 1.535, 4.337], [7.281, 6.124, 5.089], [6.133, 0.949, 0.801], [1.118, 6.174, 3.332], [8.566, 5.772, 7.344], [3.393, 2.191, 9.873], [1.247, 2.069, 8.132], [6.731, 1.567, 4.171], [7.38, 7.788, 1.026], [8.114, 10.103, 2.17], [2.54, 7.181, 0.767], [4.19, 8.227, 6.848], [4.058, 1.186, 2.683], [7.293, 9.64, 9.551], [1.795, 7.408, 8.392], [9.181, 6.673, 9.699], [9.885, 8.357, 1.143], [3.431, 5.081, 9.316], [3.368, 4.816, 2.216], [9.056, 6.008, 2.047], [5.466, 5.77, 0.884], [0.411, 0.051, 2.463], [5.384, 3.269, 1.417], [1.958, 1.195, 4.179], [8.318, 2.554, 1.781], [2.552, 10.041, 8.522], [0.436, 3.523, 3.176], [2.591, 4.87, 5.127], [3.056, 8.965, 2.998], [2.061, 8.824, 5.737]], "Si": [[8.367, 5.182, 5.865], [4.947, 4.769, 1.996], [3.829, 4.07, 5.723], [5.732, 5.874, 4.702], [1.496, 3.361, 7.244], [9.616, 9.314, 2.437], [8.875, 7.11, 0.877], [8.21, 6.961, 8.379]], "Ta": [[1.786, 5.867, 9.376], [7.306, 2.842, 10.338], [8.58, 10.219, 8.393], [1.62, 0.864, 9.584], [3.82, 8.64, 5.05]], "Ti": [[10.049, 3.572, 1.241], [4.491, 1.683, 1.031]]}}, "run_times": ["a learned potential's quench at 7 K/ps in LAMMPS, 4 melts to a run, 4 runs (398 to 400 atoms): 3,611 to 5,152 s each on 4 vCPUs (AMD EPYC).", "a learned potential's quench of 6 small cells in LAMMPS (80 atoms): 191 s on 4 vCPUs (AMD EPYC).", "r²SCAN relaxation, 6 runs (77 to 83 atoms): 30 to 74 s each on 16 vCPUs (AMD EPYC, Intel Xeon).", "r²SCAN single point, 6 runs (77 to 83 atoms): 8 to 14 s each on 16 vCPUs (AMD EPYC, Intel Xeon).", "HSE06 single point, 6 runs (77 to 83 atoms): 14 to 24 s each on 16 vCPUs (AMD EPYC, Intel Xeon)."]}